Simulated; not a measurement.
{"property": "segregation of a dopant, solute or vacancy to a planar fault", "host": "AlAs", "host_structure": "zinc-blende", "fault": "intrinsic stacking fault on (1 1 1)", "guest": "Se on a site of As, at a charge of +1", "series": ["Guests on sites of As at the intrinsic stacking fault on (1 1 1) in zinc-blende AlAs"], "definition": "A segregation energy is that of the cell with the guest at a site, less that with it at the reference, 12.7 Å from the fault's middle. A negative one means that the fault binds the guest. The cell has a uniform background of opposite charge, and no free carriers. The record is for this charge alone, which needn't be the stable one. The fault is polar: in r²SCAN an electron's potential energy steps by +0.049 eV across it, as the height rises towards the cation face. So a positive guest lies 0.049 eV higher anywhere below the fault, until free carriers screen the step. Its energies are shifted to count from the crystal on the other side, with the repeated cell's own field taken out. Every method takes r²SCAN's step, so they agree more than they otherwise would.", "method": "r²SCAN, with plane waves and PAW, in a fixed periodic cell of 192 sites, in which the faults lie 26 Å apart and the guest 13.9 Å from its images. The learned potential PET-MAD, which knows no charge, relaxed 20 starts, with the guest or its neighbours pushed off each site. r²SCAN relaxed every atom, from each ideal site, shaken and without symmetry. The plane waves faded out smoothly about a cutoff of 450 eV, with Gaussian smearing of 0.01 eV, and energies are taken to zero width. The k-mesh was 2×2×1, shifted off Γ. The DFT code's search for lower electronic states ran on each final structure, and included magnetic ones. HSE06 and PBEsol repeated the main sites as single points on r²SCAN's structures, at 300 and 300 eV. The structures were scaled by 0.999 for PBEsol, which brings the pure host to that functional's own volume. There is no spin–orbit coupling, and no vibration or temperature. Neighbours are listed out to 3.00 Å, or to 1.22 times the nearest one's distance if that is more.", "known_errors": "No segregation energy has been checked against a measurement. Wider or longer cells moved ten guests' energies by 0.003 eV (3%) on average, and at most by 0.019. A search with about three times the starts, and harder shakes, changed one of 32 cases drawn at random by over 0.01 eV: an interstitial H, by 0.08. None of those guests had a lone pair.", "segregation_energy_on_the_site_nearest_the_fault's_middle_eV": {"r2SCAN": 0.023, "HSE06": 0.026, "PBEsol": 0.025}, "agreement": "The methods agree on the sign. They span 0.003, or 12% of their mean size.", "lowest_site_near_the_fault": {"height_ang": 2.88, "segregation_energy_eV": {"r2SCAN": 0.001, "HSE06": 0.001, "PBEsol": 0.002}}, "sites": [{"height_ang": -0.41, "segregation_energy_eV": {"r2SCAN": 0.023, "HSE06": 0.026, "PBEsol": 0.025}, "r2SCAN": {"without_the_guest": {"stacking": "hexagonal", "neighbours_ang": "3 Al at 2.461, 1 Al at 2.467", "bader_charge_e": -2.11}, "neighbours_ang": "3 Al at 2.557, 1 Al at 2.565", "move_off_the_site_ang": 0.0, "bader_charge_e": -1.59, "gap_on_a_mesh_that_misses_the_band_edges_eV": 2.09}}, {"height_ang": 2.88, "segregation_energy_eV": {"r2SCAN": 0.001, "HSE06": 0.001, "PBEsol": 0.002}, "r2SCAN": {"without_the_guest": {"stacking": "hexagonal", "neighbours_ang": "3 Al at 2.459, 1 Al at 2.467", "bader_charge_e": -2.11}, "neighbours_ang": "3 Al at 2.556, 1 Al at 2.565", "move_off_the_site_ang": 0.0, "bader_charge_e": -1.59, "gap_on_a_mesh_that_misses_the_band_edges_eV": 2.1}}, {"height_ang": -3.7, "segregation_energy_eV": {"r2SCAN": 0.047}, "r2SCAN": {"without_the_guest": {"stacking": "cubic", "neighbours_ang": "4 Al at 2.461", "bader_charge_e": -2.11}, "neighbours_ang": "4 Al at 2.558", "move_off_the_site_ang": 0.0, "bader_charge_e": -1.59, "gap_on_a_mesh_that_misses_the_band_edges_eV": 2.02}}, {"height_ang": -10.26, "segregation_energy_eV": {"r2SCAN": 0.049}, "r2SCAN": {"without_the_guest": {"stacking": "cubic", "neighbours_ang": "4 Al at 2.459", "bader_charge_e": -2.11}, "neighbours_ang": "4 Al at 2.556", "move_off_the_site_ang": 0.0, "bader_charge_e": -1.59, "gap_on_a_mesh_that_misses_the_band_edges_eV": 1.93}}, {"height_ang": 12.71, "role": "the reference", "stands_at_eV": 0.0, "r2SCAN": {"without_the_guest": {"stacking": "cubic", "neighbours_ang": "4 Al at 2.459", "bader_charge_e": -2.11}, "neighbours_ang": "4 Al at 2.556", "move_off_the_site_ang": 0.0, "bader_charge_e": -1.59, "gap_on_a_mesh_that_misses_the_band_edges_eV": 1.93}}], "clean_fault_r2SCAN": {"energy_mJ_per_m2": 27.0, "expansion_along_the_normal_ang": 0.024, "volume_for_each_site_ang3": 22.91}, "perfect_crystal_r2SCAN": {"space_group": "F-43m (216)", "unstrained_cell_to_which_the_indices_refer": {"a_ang": 5.679, "b_ang": 5.679, "c_ang": 5.679, "alpha": 90.0, "beta": 90.0, "gamma": 90.0}, "bulk_modulus_at_fixed_shape_and_sites_GPa": 76, "unstrained_gap_eV": 1.81}, "structures_r2SCAN": {"about": "The atoms are those nearest the guest, in Å from it, with z along the fault's normal.", "cell_ang": [[12.047, -6.955, 0.0], [0.0, 13.91, 0.0], [0.0, 0.0, 26.253]], "at_a_height_of_-0.41_ang": ["Se 0.000 0.000 0.000", "Al 2.086 1.204 0.858", "Al 0.000 -2.409 0.858", "Al -2.086 1.205 0.858", "Al 0.000 0.000 -2.565", "As 1.996 3.484 -0.008", "As 4.016 -0.013 -0.008", "As -2.019 -3.471 -0.008", "As 2.019 -3.471 -0.008", "As -4.016 -0.013 -0.008", "As -1.996 3.484 -0.008", "As 2.018 1.165 -3.285", "As 0.000 -2.330 -3.285", "As -2.018 1.165 -3.285", "As -2.004 1.157 3.299", "As 2.004 1.157 3.299", "As 0.000 -2.314 3.299", "Al 0.000 0.000 4.128"], "at_the_reference": ["Se 0.000 0.000 0.000", "Al 2.086 -1.204 0.854", "Al -2.086 -1.204 0.854", "Al 0.000 2.409 0.854", "Al 0.000 0.000 -2.558", "As -1.998 -1.154 3.287", "As 0.000 2.307 3.287", "As 2.018 3.472 -0.009", "As 1.998 -1.154 3.287", "As 4.016 0.011 -0.009", "As -1.998 -3.484 -0.009", "As 1.999 -3.484 -0.009", "As -4.016 0.011 -0.009", "As -2.018 3.472 -0.009", "As 2.017 1.164 -3.274", "As 0.000 -2.329 -3.274", "As -2.017 1.164 -3.274"]}, "run_times": ["r²SCAN relaxation of the perfect crystal, in the DFT code (2 atoms): 7 s on 8 vCPUs (AMD EPYC).", "r²SCAN relaxation of a fault, with single points of it and of the perfect crystal, in the DFT code, 2 runs (16 to 28 atoms): 43 to 103 s each on 16 vCPUs (AMD EPYC).", "a search of a guest's sites and forms on the learned potential PET-MAD (192 atoms): 105 s on 16 vCPUs (AMD EPYC).", "r²SCAN runs of the wide cell without a guest, in the DFT code, 2 runs (192 atoms): 61 to 117 s each on 16 vCPUs (AMD EPYC, AMD EPYC 9755).", "r²SCAN relaxation and single point of a guest at one site, in the DFT code, 5 runs (192 atoms): 333 to 989 s each on 16 vCPUs (AMD EPYC, Intel Xeon).", "HSE06 single points on r²SCAN's structures, in the DFT code (192 atoms): 59 s on one H100.", "PBEsol search for the perfect crystal's volume, in the DFT code (2 atoms): 4 s on 8 vCPUs (AMD EPYC).", "PBEsol single points on r²SCAN's structures, in the DFT code, 3 runs (192 atoms): 194 to 252 s each on 16 vCPUs (AMD EPYC 9755, Intel Xeon, Intel Xeon 6975P-C)."]}